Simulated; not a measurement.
{"formula": "Nb9Ni4Si", "space_group": "I4/mcm", "property": "plasma frequency and Fermi velocity", "method": {"name": "r²SCAN", "program": "The DFT code and BoltzTraP2 26.3.1", "known_error": "In our tests on 28 metals, its plasma frequencies missed the measured ones by 13% in the median and were mostly too high, most of all in the magnets Fe and FeSn, at 1.7 and 2.6 times the measured."}, "notes": ["BoltzTraP2 interpolated the bands from 847 irreducible k-points. The sums over the Fermi surface are at 300 K, without spin–orbit coupling. The plasma frequency is Drude's, unscreened. All electrons are taken to have one mean free path λ, which isn't calculated. Correlations that make electrons heavier are left out."], "structure": {"cell": {"a": 13.101, "c": 5.014}, "sites": [["Nb", "4b", 0, 0.5, 0.25], ["Nb", "16k", 0.0701, 0.2934, 0], ["Nb", "16k", 0.0831, 0.8381, 0], ["Ni", "8e", 0.25, 0.25, 0.25], ["Ni", "8h", 0.131, 0.631, 0], ["Si", "4a", 0, 0, 0.25]], "relaxed_in": "r²SCAN", "starting_structure": "a guess, made by putting other elements into another crystal's structure, and relaxing or resizing it with learned potentials"}, "values": {"plasma_frequency_eV": 2.09, "rms_fermi_velocity_1e5_m_per_s": 1.59, "resistivity_times_mean_free_path_1e-16_ohm_m2": 20.5, "lowest_plasma_frequency_eV": 1.66, "highest_plasma_frequency_eV": 2.76, "resistivity_times_mean_free_path_along_best_axis_1e-16_ohm_m2": 13.5, "resistivity_times_mean_free_path_along_worst_axis_1e-16_ohm_m2": 27.5}, "ground_state": {"method": "r²SCAN", "program": "dft", "energy_above_hull_meV_per_atom": 29, "magnetic_order": "none"}, "notes_on_the_results": {"notes": ["The plasma frequency is 1.66 eV in the ab plane and 2.76 along c, with a root mean square of 2.09. On their own k-mesh, these sums have 1.01 states per eV and atom at the Fermi level.", "The resistivity times λ is 27.5 × 10⁻¹⁶ Ω m² in the ab plane and 13.5 along c, with a harmonic mean of 20.5."]}, "run_times": {"this_property": ["r²SCAN single point with band energies, 10 runs (28 atoms, 135 k-points): from 12 s (bands at 29 k-points) to 4.0 min (bands at 320 k-points) on 16 vCPUs, summing to 15 min.", "BoltzTraP2, band interpolation and Boltzmann transport, 5 runs (28 atoms, 16 bands): from 4 s (134 irreducible k-points) to 11 s (847 irreducible k-points) on 4 vCPUs (AMD EPYC), summing to 32 s.", "Together these used 4.0 vCPU-hours."]}}